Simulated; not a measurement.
{"material": "Pmn2₁ WTe₂(001) on I4₁/a HfGeO₄(112)", "family": "metals on semiconductors and insulators", "design": {"substrate": "HfGeO4", "film": "WTe2", "fit": 1}, "method": "One abrupt interface between two stoichiometric slabs in vacuum, at 0 K, with the film strained to the substrate. Indices are on the axes of each space group's standard setting. Each crystal was relaxed beforehand in r²SCAN+rVV10 in VASP. The learned potential PET-MAD ranked its faces and endings, and with D3 chose the arrangement, and but for magnetic metals and some other magnets set the film's thinning and inner displacements and each slab's far face, which DFT holds as they are. r²SCAN+rVV10 in our DFT code (PAW, 480 eV, dipole correction) relaxed up to 6 Å on each side of the interface, and the same atoms of each slab alone, for up to three pairs of endings. The values are those of the pair with the highest work of separation less the cost of its two cuts, which is the potential's less what the bare slabs gain in DFT. Band edges are those of the unstrained bulk crystals in HSE06, plus any spin–orbit shift from r²SCAN in VASP, lined up by the atoms' potentials in each slab's middle, and followed to the interface along any field there.", "check_against_measurements": {"summary": "The barriers were compared with published measurements on 249 pairs, whatever face was measured and with a pair's two barriers related by its measured gap, and were 0.45 eV off for electrons and 0.53 for holes (root mean square), with the largest misses on wide gaps. Their differences between two substrates under one metal beat predicting none, though for electrons only narrowly without the gaps of over 5 eV, but those between two metals on one substrate didn't: they were 0.44 eV off against 0.38, though 70% of those measured at 0.2 eV or more had the right sign. The works were compared with those of 62 pairs, mostly from liquid drops on ceramics or glass and then raised by 28% (the median by which the solid metals' calculated surface energies exceed their liquids' measured surface tensions), and were 0.76 J/m² too high on average, most of all on nitrides, SiC and diamond, and their differences were worse than predicting none (1.04 against 0.54 J/m²). The dipole is unchecked. Where two metals' barriers were calculated to differ by 0.65 eV or more, the measured difference was typically a third of that, so a ranking of metals is the calculation's, and may not hold in real contacts. The 25 electron barriers that were calculated at 0.6 eV or less, with 1.5 eV or more for holes, were 0.5 eV too low on average. About a fifth of the library was added after this comparison: most of its magnets, ordered alloys and semimetals, every crystal of over 24 atoms, and those with Pr, Nd or a noble gas. Eleven electron barriers with those metals, seven of them Cr's, were then 0.77 eV off, or 0.43 without Cr on BN, which was 2.2 eV too low. Three more were stopped unfinished.", "properties": {"electron barrier": {"bar": "missed, with an error in a change of substrate of 0.63 eV, against a bar of 0.40 and 1.31 for predicting no change", "least_change_taken_as_resolved": "0.65 eV"}, "hole barrier": {"bar": "missed, with an error in a change of substrate of 0.80 eV, against a bar of 0.40 and 1.71 for predicting no change", "least_change_taken_as_resolved": "0.8 eV"}}, "failed": {"a barrier's change between two metals on one substrate": "an error of 0.44 eV, against a bar of 0.40 and 0.38 for predicting no change", "work of separation": "an error in a change of 1.04 J/m², against a bar of 0.45 and 0.54 for predicting no change"}}, "known_limit": "Against measurements of liquid metals on crystals with a gap, this method's works of separation did worse than predicting no change. They are those of ideal, clean faces, and can be many times the measured ones, above all on diamond, SiC and nitrides. Our DFT code often warns that a k-mesh, which is shifted off Γ, lacks the crystal's symmetry. For 107 bulk crystals with that warning, the HSE06 gaps were within 0.1 eV of VASP's. Its effect on the slabs is untested.", "warnings": ["Nothing tests how far the two crystals would react in time, or whether this interface could be grown. Other faces, endings or oxygen contents can give very different values."], "caution": "Some of these results are doubtful; see the notes after them.", "substrate": {"formula": "HfGeO4", "space_group": "I4_1/a", "lattice_lengths_A": [4.846, 4.846, 10.453], "face": "(112)", "cells_in_the_ending": 1, "outer_planes_before_relaxing": "O, O₂ at 0.4 Å, Hf₂Ge₂O at 1.1 Å, O at 1.3 Å", "on_the_relaxed_bare_face": "each element's outermost atom lies at a depth of 0.0 Å for O, 1.0 Å for Ge and 1.0 Å for Hf", "hse06_gap_eV": 6.24, "r2scan_rvv10_gap_without_spin_orbit_coupling_eV": 5.04, "spin_orbit_coupling_included": true, "bare_ionisation_energy_eV": 8.73, "bare_electron_affinity_eV": 2.49}, "film": {"formula": "WTe2", "space_group": "Pmn2_1", "lattice_lengths_A": [3.497, 6.279, 14.387], "face": "(001)", "cells_in_the_ending": 1, "outer_planes_before_relaxing": "Te, Te at 0.6 Å, W₂ at 2.1 Å", "on_the_relaxed_bare_face": "each element's outermost atom lies at a depth of 0.0 Å for Te and 2.0 Å for W", "note": "The lattice lengths are the unstrained crystal's, and the bare levels the strained film's.", "bare_work_function_eV": 4.51}, "fit": "2 cells of WTe₂(001) on 1 of HfGeO₄(112), with [010] along [11-1], in 42.8 Å² and 108 atoms; the film is strained by −0.5% and −2.0% in the plane and +2.0% along its normal", "values": {"electron_barrier_eV": 2.92, "hole_barrier_eV": 3.32, "work_of_separation_J_per_m2": 0.45, "shortest_distance_across_A": 2.92, "interface_dipole_eV": -0.9}, "standard_errors": {}, "definitions": {"electron_barrier_eV": "The substrate's conduction edge less the Fermi level.", "hole_barrier_eV": "The Fermi level less the substrate's valence edge.", "work_of_separation_J_per_m2": "The energy to part the interface into two relaxed slabs, with the film still strained.", "shortest_distance_across_A": "The shortest distance between an atom of the substrate and one of the film.", "interface_dipole_eV": "How far joining raises the film's levels against the substrate's, from where a common vacuum level puts them."}, "search": ["the learned potential PET-MAD, with D3's dispersion, relaxed 32 placings, and has a work of separation of 0.46 J/m² for this one", "HfGeO₄ ends, before relaxing and in one cell of its face, in O, O₂ at 0.4 Å, Hf₂Ge₂O at 1.1 Å, O at 1.3 Å", "WTe₂ ends, before relaxing and in one cell of its face, in Te, Te at 0.6 Å, W₂ at 2.1 Å"], "other_endings": [], "bonding": "shortest distance across 2.92 Å (Te–O, the film's atom first); contacts within 1.17 times their covalent radii and 0.7 Å of both atoms' shortest: Te–Hf 2.3 per nm² at 3.30 Å", "structure": {"cell_A": [[6.249, 0.0, 0.0], [0.0, 6.853, 0.0], [0.0, 0.0, 46.08]], "symbols": "O O O O Hf Hf Ge Ge O O O O O O O O Hf Hf Ge Ge O O O O O O O O Hf Hf Ge Ge O O O O O O O O Hf Hf Ge Ge O O O O O O O O Hf Hf Ge Ge O O O O O O O O Hf Hf Ge Ge O O O O O O O O Hf Hf Ge Ge O O O O Te Te W W Te Te Te Te W W Te Te Te Te W W Te Te Te Te W W Te Te", "substrate_atoms": 84, "positions_from_the_learned_potential_A": [[2.7, 5.78, 6.57], [2.47, 1.77, 7.01], [4.71, 3.28, 6.84], [5.19, 0.23, 7.19], [4.27, 5.14, 7.61], [1.33, 6.74, 7.68], [4.27, 1.76, 7.56], [1.38, 3.24, 7.76], [0.43, 4.76, 7.55], [0.53, 1.87, 8.42], [2.75, 3.93, 8.58], [3.03, 6.62, 8.84], [4.4, 2.03, 9.35], [4.7, 4.81, 9.71], [0.51, 6.57, 9.7], [0.87, 3.6, 10.33], [6.18, 1.69, 10.49], [3.12, 3.42, 10.56], [6.22, 5.1, 10.54], [3.1, 0.02, 10.57], [2.16, 1.51, 10.74], [2.57, 5.35, 11.29], [4.66, 0.34, 11.33], [4.88, 3.1, 11.66], [0.09, 5.47, 12.27], [0.31, 1.39, 12.61], [2.4, 3.23, 12.65], [2.76, 0.2, 13.2], [1.86, 5.14, 13.4], [4.98, -0.0, 13.4], [1.86, 1.71, 13.4], [4.98, 3.43, 13.4], [4.08, 4.94, 13.6], [4.44, 1.91, 14.15], [0.29, 3.75, 14.19], [0.51, 6.53, 14.53], [1.97, 2.04, 15.14], [2.19, 4.81, 15.47], [4.28, 6.65, 15.52], [4.64, 3.63, 16.06], [3.74, 1.71, 16.26], [0.61, 3.43, 16.26], [3.74, 5.14, 16.26], [0.61, -0.0, 16.26], [5.96, 1.51, 16.46], [0.07, 5.34, 17.01], [2.17, 0.33, 17.06], [2.38, 3.1, 17.39], [3.85, 5.47, 18.0], [4.07, 1.39, 18.34], [6.16, 3.23, 18.38], [0.27, 0.2, 18.93], [5.62, 5.14, 19.13], [2.49, -0.0, 19.13], [5.62, 1.71, 19.13], [2.49, 3.43, 19.13], [1.59, 4.94, 19.33], [1.95, 1.91, 19.88], [4.04, 3.75, 19.92], [4.26, 6.53, 20.26], [5.71, 2.06, 20.87], [5.93, 4.82, 21.22], [1.8, 6.67, 21.25], [2.19, 3.65, 21.82], [1.23, 1.73, 21.96], [4.41, 3.46, 22.02], [1.25, 5.14, 21.96], [4.39, 0.04, 21.98], [3.49, 1.55, 22.21], [3.86, 5.44, 22.83], [5.91, 0.35, 22.81], [6.19, 3.12, 23.16], [1.32, 5.41, 23.7], [1.61, 1.26, 23.96], [3.81, 3.28, 24.13], [3.96, 0.36, 24.97], [3.04, 5.26, 24.84], [0.08, 0.04, 24.9], [3.01, 1.88, 24.79], [0.08, 3.43, 24.93], [5.42, 4.97, 25.35], [5.91, 1.92, 25.69], [1.86, 3.43, 25.47], [1.66, 6.28, 25.94], [5.99, 5.25, 39.51], [2.85, 3.54, 38.91], [0.39, 3.53, 37.52], [4.41, 5.25, 37.31], [1.95, 5.24, 35.93], [5.06, 3.53, 35.32], [2.4, 3.44, 32.33], [5.5, 5.14, 31.65], [1.73, 5.07, 30.3], [4.0, 3.34, 30.12], [0.19, 3.44, 28.67], [3.39, 5.12, 28.2], [5.99, 1.82, 39.51], [2.85, 0.11, 38.91], [0.39, 0.11, 37.52], [4.41, 1.82, 37.31], [1.95, 1.81, 35.93], [5.06, 0.11, 35.32], [2.33, 0.02, 32.23], [5.54, 1.72, 31.74], [1.71, 1.81, 30.28], [3.99, 0.09, 30.1], [0.2, 0.02, 28.76], [3.31, 1.72, 28.09]], "relaxed_positions_A": [[2.7, 5.78, 6.57], [2.47, 1.77, 7.01], [4.71, 3.28, 6.84], [5.19, 0.23, 7.19], [4.27, 5.14, 7.61], [1.33, 6.74, 7.68], [4.27, 1.76, 7.56], [1.38, 3.24, 7.76], [0.43, 4.76, 7.55], [0.53, 1.87, 8.42], [2.75, 3.93, 8.58], [3.03, 6.62, 8.84], [4.4, 2.03, 9.35], [4.7, 4.81, 9.71], [0.51, 6.57, 9.7], [0.87, 3.6, 10.33], [6.18, 1.69, 10.49], [3.12, 3.42, 10.56], [6.22, 5.1, 10.54], [3.1, 0.02, 10.57], [2.16, 1.51, 10.74], [2.57, 5.35, 11.29], [4.66, 0.34, 11.33], [4.88, 3.1, 11.66], [0.09, 5.47, 12.27], [0.31, 1.39, 12.61], [2.4, 3.23, 12.65], [2.76, 0.2, 13.2], [1.86, 5.14, 13.4], [4.98, 0.0, 13.4], [1.86, 1.71, 13.4], [4.98, 3.43, 13.4], [4.08, 4.94, 13.6], [4.44, 1.91, 14.15], [0.29, 3.75, 14.19], [0.51, 6.53, 14.53], [1.97, 2.04, 15.14], [2.19, 4.81, 15.47], [4.28, 6.65, 15.52], [4.64, 3.63, 16.06], [3.74, 1.71, 16.26], [0.61, 3.43, 16.26], [3.74, 5.14, 16.26], [0.61, 0.0, 16.26], [5.96, 1.51, 16.46], [0.07, 5.34, 17.01], [2.17, 0.33, 17.06], [2.38, 3.1, 17.39], [3.85, 5.47, 18.0], [4.07, 1.39, 18.34], [6.16, 3.23, 18.38], [0.27, 0.2, 18.93], [5.62, 5.14, 19.13], [2.49, 0.0, 19.13], [5.62, 1.71, 19.13], [2.49, 3.43, 19.13], [1.59, 4.94, 19.33], [1.95, 1.91, 19.88], [4.04, 3.75, 19.92], [4.26, 6.53, 20.26], [5.72, 2.04, 20.87], [5.94, 4.8, 21.2], [1.79, 6.65, 21.25], [2.18, 3.64, 21.8], [1.24, 1.72, 21.98], [4.41, 3.44, 22.04], [1.24, 5.12, 21.97], [4.38, 0.04, 21.99], [3.48, 1.54, 22.18], [3.84, 5.42, 22.82], [5.91, 0.33, 22.81], [6.18, 3.12, 23.16], [1.31, 5.39, 23.69], [1.61, 1.24, 23.96], [3.8, 3.25, 24.14], [3.94, 0.35, 24.95], [3.03, 5.25, 24.84], [0.06, 0.02, 24.9], [2.97, 1.88, 24.86], [0.05, 3.4, 24.95], [5.4, 4.94, 25.31], [5.86, 1.89, 25.69], [1.82, 3.42, 25.52], [1.66, 6.28, 25.94], [6.03, 5.1, 39.54], [2.89, 3.4, 38.95], [0.43, 3.39, 37.55], [4.45, 5.11, 37.34], [1.98, 5.1, 35.96], [5.09, 3.39, 35.35], [2.12, 3.37, 32.27], [5.3, 5.09, 31.67], [1.51, 5.09, 30.28], [3.75, 3.37, 30.1], [-0.05, 3.39, 28.7], [3.16, 5.07, 28.13], [6.03, 1.68, 39.54], [2.89, -0.03, 38.95], [0.43, -0.03, 37.55], [4.45, 1.68, 37.34], [1.98, 1.67, 35.96], [5.09, -0.04, 35.35], [2.13, -0.05, 32.27], [5.3, 1.66, 31.66], [1.51, 1.67, 30.28], [3.75, -0.05, 30.08], [-0.06, -0.05, 28.7], [3.12, 1.67, 28.1]], "largest_force_eV_per_A": 0.069}, "notes_on_the_results": {"warnings": ["WTe₂ has few states at its Fermi level, which its faces, strain or doping can therefore move, and it's calculated without spin–orbit coupling."]}, "run_times": ["structure search with the learned potential PET-MAD and D3 (108 atoms): 316 s on 16 vCPUs (AMD EPYC).", "r²SCAN+rVV10 potentials and edges of a bulk crystal in our DFT code (12 atoms): 6 s on 16 vCPUs (AMD EPYC).", "HSE06 band edges of a bulk crystal in our DFT code (12 atoms): 11 s on 16 vCPUs (AMD EPYC).", "r²SCAN+rVV10 relaxation of a slab in our DFT code, 3 runs (24 to 108 atoms): 31 to 659 s each on 16 vCPUs (AMD EPYC, Intel Xeon).", "r²SCAN+rVV10 single point of a slab in our DFT code, 2 runs (84 to 108 atoms): 225 to 417 s each on 60 vCPUs (AMD EPYC, Intel Xeon).", "r²SCAN+rVV10 single point of a slab in our DFT code (24 atoms): 61 s on 16 vCPUs (AMD EPYC)."]}